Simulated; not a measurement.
{"property": "local vibrational modes of a defect", "host": "bixbyite In₂O₃", "formula": "In2O3", "defect": "Si on a site of In paired with a vacancy of In", "symbol": "Si_In–v_In", "charge": "-2", "space_group_of_the_host": "Ia-3", "series": ["Local modes of Si on a site of In paired with another defect, in bixbyite In₂O₃", "Local modes of Si_In–v_In in bixbyite In₂O₃, by charge", "Local modes of Si_In–v_In(-2) across hosts"], "method": "Every value is calculated by DFT, and not measured, in the plane-wave PAW program VASP 6.6.1, and is in the meta-GGA r²SCAN unless it's under another method's name. The cell has 80 sites, on the lattice of r²SCAN in our DFT code, with one mean-value k-point, a cutoff of 500 eV and the PAW files In_d, O_GW_new and Si. Its charge has a uniform background, and its forces no correction for that. Each run began with a rough one in PBEsol, from neutral atoms, whose mismatch in charge can set off a BRMIX warning there. The form and spin that it starts from were the lowest at this charge in HSE06, in a search of many sites, shapes and spins in our DFT code, on an earlier build, in which this charge is stable for some Fermi levels. That leaves out states whose carrier spreads into the host's bands. Such a search misses a lower form in about 4% of cases. r²SCAN relaxed that start, and moved the light atom (Si#1) by ±0.02 Å along three axes. The other force constants began as the perfect supercell's in r²SCAN, with guessed springs for new bonds. Those that a local mode needs were then calculated, by further moves along it, until at least 95% of it lay along calculated moves. That analysis is by our own code. To compare methods, the screened hybrid HSE06 and the GGAs PBEsol and RPBE were each set to relax the defect in that cell, and to move it there along the highest of those modes, up to three (only the highest of a degenerate set), allowing for a small change in their shape. All keep that one lattice. Each method's own would change its values. There is no dispersion term, spin–orbit coupling, temperature or zero-point expansion of the lattice.", "lab_check": "For modes of heavier atoms, r²SCAN passed a check against 45 measured lines in semiconductors, with none in an oxide. It found no mode for one. Its harmonic values of the rest were 2.0% off on average and 9% at worst, and its changes between defects in one host were 8% off, with the right sign in 269 of the 270 that were over 3%. HSE06 was about 2% off, and PBEsol and RPBE 3 to 4% too low. Over both H and heavier atoms, 45 isotope shifts were 4.6% off. Most of the measured lines were read in abstracts, reviews and tables, and no mode in a gap of the host's bands was among them.", "known_error": "In 95 defects in oxides, nitrides and other crystals with wide gaps, a cell of about twice this size changed local modes by 0.5% on average and 2.6% at most, but for one that relaxed otherwise. A 2×2×2 k-mesh changed those of about 120 defects by 0.2% on average and 3% at most. Harder PAW files at 950 eV changed 115 defects' modes by 0.5% on average and 7% at most. Moving every atom changed three defects' by at most 0.2%. A mode near a band's edge can count as local in one cell and not in another, and one can be missed if it's weakly localised, above all in a gap, or if it lies mostly on a displaced neighbour. Under 1,000 cm⁻¹ HSE06's values, which come from its forces, are now and then rough. ", "definitions": "A local mode here lies outside the perfect crystal's phonon bands (over 1% above their top, or in a gap and 2.5% clear of them), and has at least 30% of its kinetic energy on the light atoms and their neighbours. The defect's other atoms may have modes of their own, which are given apart, and only where they were calculated and lie over 2% above the bands. The point group is that of the atoms within about 3 Å of the defect, to 0.05 Å. Modes that it makes degenerate are given as one, at their mean, since the cell's shape and its k-points can split them, and can lower the point group too. Wavenumbers are harmonic unless they're called anharmonic, and are for each element's commonest isotope. Whether a mode shows in infrared absorption or Raman scattering isn't calculated. A light atom's force constants and own wavenumbers are with every other atom held, along its three principal axes, and aren't lines of a spectrum. Its quartiles are those of the wavenumbers among which its kinetic energy along that axis is shared once all atoms move. Inside the host's bands these are rough, since they rest mostly on the perfect crystal's force constants, and are no sharp lines. A small v is a vacancy.", "notes": ["The perfect host's force constants were calculated with the PAW file In_d_GW in place of In_d.", "RPBE has no values, as by our test it relaxed to another structure, or put the unpaired electrons elsewhere."], "structure_in_r²SCAN": {"shape": "One Si lies 0.53 Å from a 6-fold site of In, with 4 O at 1.63 to 1.68 Å. A 6-fold site of In is empty, 3.36 Å from the Si.", "point_group": "C1", "atoms_Å": {"Si#1": "0.000 0.000 0.000", "O#2": "-0.576 1.300 0.791", "O#3": "1.267 -0.774 0.780", "O#4": "-1.056 -1.261 0.340", "O#5": "0.828 0.555 -1.354"}, "largest_force_left_eV/Å": 0.01}, "electrons_in_r²SCAN": {"net_spin_μB": 0, "least_gap_within_one_spin_at_the_k_point_eV": 2.19, "energies_of_other_net_spins_above_it_unrelaxed_eV": {"2 μB": 2.34}}, "top_of_the_host's_phonon_bands_in_r²SCAN": "628 cm⁻¹, from the force constants of a perfect cell of 160 sites. Those lack the long-range field of the longest longitudinal optical waves, which may lie higher, or in a gap. Without that field a gap among the optical bands can also close, and a mode in it then isn't listed.", "local_modes": [{"r²SCAN_wavenumber_cm⁻¹": 919, "degeneracy": 1, "lies": "46% above the host's phonon bands", "motion": "It mainly stretches O#2–Si#1.", "shares_of_its_kinetic_energy": {"O#2": 0.61, "Si#1": 0.34, "O#3": 0.02}, "moves_for_a_longest_of_1": {"Si#1": "0.23 -0.48 -0.20", "O#2": "-0.25 0.81 0.52", "O#3": "-0.16 0.08 -0.07"}, "changes_of_bonds_with_those_moves": {"Si#1–O#2": 1.56, "Si#1–O#3": -0.49, "Si#1–O#4": -0.21, "Si#1–O#5": -0.11}, "direction_of_Si#1's_move": "22° from a ⟨111⟩ direction", "isotopes_in_r²SCAN": [{"change": "³⁰Si in place of ²⁸Si at Si#1", "wavenumber_cm⁻¹": 908, "shift_cm⁻¹": -10.4}, {"change": "¹⁸O in place of ¹⁶O at O#2", "wavenumber_cm⁻¹": 890, "shift_cm⁻¹": -28.7}], "by_method_cm⁻¹": {"r²SCAN": 919, "HSE06": 927, "PBEsol": 887}, "methods'_range_as_%_of_their_mean": 4.4}, {"r²SCAN_wavenumber_cm⁻¹": 856, "degeneracy": 1, "lies": "36% above the host's phonon bands", "shares_of_its_kinetic_energy": {"O#3": 0.47, "O#4": 0.29, "Si#1": 0.15, "O#2": 0.06}, "moves_for_a_longest_of_1": {"Si#1": "0.00 0.29 -0.31", "O#2": "-0.07 0.31 0.18", "O#3": "0.83 -0.26 0.50", "O#4": "-0.59 -0.52 -0.04"}, "changes_of_bonds_with_those_moves": {"Si#1–O#2": 0.28, "Si#1–O#3": 1.26, "Si#1–O#4": 1.03, "Si#1–O#5": -0.37}, "isotopes_in_r²SCAN": [{"change": "³⁰Si in place of ²⁸Si at Si#1", "wavenumber_cm⁻¹": 852, "shift_cm⁻¹": -4.0}], "by_method_cm⁻¹": {"r²SCAN": 856, "HSE06": 866, "PBEsol": 810}, "methods'_range_as_%_of_their_mean": 6.7}, {"r²SCAN_wavenumber_cm⁻¹": 816, "degeneracy": 1, "lies": "30% above the host's phonon bands", "shares_of_its_kinetic_energy": {"Si#1": 0.35, "O#5": 0.3, "O#3": 0.18, "O#4": 0.11}, "moves_for_a_longest_of_1": {"Si#1": "-0.67 -0.35 0.29", "O#2": "-0.02 0.17 0.12", "O#3": "0.60 -0.26 0.42", "O#4": "0.44 0.43 -0.02", "O#5": "0.46 0.30 -0.84"}, "changes_of_bonds_with_those_moves": {"Si#1–O#2": 0.1, "Si#1–O#3": 0.98, "Si#1–O#4": -1.35, "Si#1–O#5": 1.68}, "direction_of_Si#1's_move": "21° from a ⟨111⟩ direction", "isotopes_in_r²SCAN": [{"change": "³⁰Si in place of ²⁸Si at Si#1", "wavenumber_cm⁻¹": 806, "shift_cm⁻¹": -9.7}], "by_method_cm⁻¹": {"r²SCAN": 816, "HSE06": 830, "PBEsol": 771}, "methods'_range_as_%_of_their_mean": 7.3}, {"r²SCAN_wavenumber_cm⁻¹": 745, "degeneracy": 1, "lies": "19% above the host's phonon bands", "shares_of_its_kinetic_energy": {"O#4": 0.31, "O#5": 0.3, "Si#1": 0.23, "O#3": 0.06}, "moves_for_a_longest_of_1": {"Si#1": "0.28 0.06 0.59", "O#2": "-0.05 0.10 0.01", "O#3": "-0.32 0.14 -0.26", "O#4": "-0.72 -0.66 -0.20", "O#5": "0.41 0.22 -0.88"}, "changes_of_bonds_with_those_moves": {"Si#1–O#2": -0.13, "Si#1–O#3": -0.89, "Si#1–O#4": 1.01, "Si#1–O#5": 1.31}, "direction_of_Si#1's_move": "20° from a ⟨110⟩ direction", "isotopes_in_r²SCAN": [{"change": "³⁰Si in place of ²⁸Si at Si#1", "wavenumber_cm⁻¹": 740, "shift_cm⁻¹": -5.8}]}], "light_atoms_in_r²SCAN": [{"atom": "Si#1", "neighbours_Å": {"O#2": 1.627, "O#3": 1.677, "O#4": 1.679, "O#5": 1.681}, "principal_axes": [{"axis": "0.30 -0.94 -0.14", "force_constant_eV/Å²": 43.0, "own_wavenumber_cm⁻¹": 646, "quartiles_cm⁻¹": [320, 560, 920]}, {"axis": "0.67 0.31 -0.67", "force_constant_eV/Å²": 38.8, "own_wavenumber_cm⁻¹": 614, "quartiles_cm⁻¹": [330, 560, 820]}, {"axis": "0.68 0.11 0.73", "force_constant_eV/Å²": 26.6, "own_wavenumber_cm⁻¹": 508, "quartiles_cm⁻¹": [280, 400, 750]}]}], "bonds_by_method_Å": {"mean from Si#1 to O#2, O#3, O#4 and O#5": {"r²SCAN": 1.666, "HSE06": 1.662, "PBEsol": 1.685}}, "host_crystal": {"primitive_cell_Å": ["5.0785 5.0785 5.0785", "5.0785 -5.0785 -5.0785", "-5.0785 5.0785 -5.0785"], "supercell_matrices": {"80 sites": [[1, 0, 1], [0, 1, 1], [-1, -1, 0]]}}, "run_times": ["r²SCAN relaxation, force constants and local modes, in VASP, in the small cell (79 atoms): 4,423 s on 16 vCPUs (AMD EPYC).", "HSE06 relaxation and displacements, in VASP, in the small cell (79 atoms): 3,937 s on 32 vCPUs (AMD EPYC).", "PBEsol relaxation and displacements, in VASP, in the small cell (79 atoms): 641 s on 16 vCPUs (Intel Xeon).", "RPBE relaxation and displacements, in VASP, in the small cell (79 atoms): 2,336 s on 16 vCPUs (AMD EPYC).", "r²SCAN single point at another spin, in VASP, in the small cell (79 atoms): 393 s on 16 vCPUs (AMD EPYC)."]}